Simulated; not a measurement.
{"reaction": "TiCpCl3 + HI → TiCl3I + CpH", "what": "Protolysis in the gas: the I of HI takes the place of Cp on Ti, and that leaves with its H.", "abbreviations": {"CpH": "cyclopentadiene, C5H6", "Cp": "cyclopentadienyl, C5H5"}, "about": "One reaction of two uncharged molecules in the gas. The first is a precursor for atomic layer or chemical vapour deposition, a fragment of one or the product of its earlier exchanges, and the other a co-reactant, etchant, by-product or radical that it may meet. Such reactions run where doses overlap, and are only analogues of those on a surface. The reaction was listed by rule, so the same pair may react faster in another way, and its molecules may never have been made. Each is taken as a monomer, though some, such as BH3 and many of Al's, dimerise. Formulas show which atoms are joined, and no multiple bonds.", "method": {"program": "PySCF 2.15.1, in Gaussian basis sets with density fitting. Elements beyond Kr have scalar-relativistic core potentials, and lighter ones no relativity.", "search": "The learned potential OrbMol-v2 searched each molecule's shapes, conformers and spins. It sought the path from random guesses with the bonds half made, and by drawing the free molecules together, and followed each saddle down on both sides. Isomers of one complex are taken to interconvert freely.", "structures": "The lowest few forms of each molecule and the lowest path's saddles were relaxed in ωB97X-D3(BJ), in def2-TZVP with def2-SVP on C and H. So were that path's intermediates, and the reactants' complex and the deepest one where the potential binds them by over 34 kJ/mol, in one whole spin. That functional also gave the harmonic vibrations (by finite differences), the dipoles, the Mayer bond orders and the Hirshfeld charges, whose free atoms are spherical, spin-restricted Hartree–Fock ones.", "energies": "Single points on those structures in def2-TZVPD, with no counterpoise correction. ωB97M-V is the main method, and each molecule has the spin that is lowest in it. Open shells are unrestricted, and so is a singlet saddle, pair's complex or molecule with a partly filled d shell, where ωB97X-D3(BJ) finds that lower. Those states were tested for stability only in that functional, from which the others start. The d⁰ molecules of Cr, Ru and Os were tested too, unless a doubt says otherwise, but are taken as open shells only where all four functionals prefer that by 8 kJ/mol or more, since exact exchange favours it. Other singlet molecules are restricted and untested. r²SCAN has no exact exchange, and usually puts barriers too low. Spin–orbit coupling is left out, but for the levels of free O, OH and halogen atoms, which are from separate first-order PBE0 runs in our DFT code.", "CCSD(T)": "On restricted Hartree–Fock orbitals with a frozen core, in def2-TZVPP, plus MP2's change on going to def2-QZVPP. It isn't extrapolated to a complete basis. Transition metals' outer s and p shells, and the d shells of Ga to Br and In to I, are correlated in these valence bases with no counterpoise correction, which overbinds their saddles and complexes (by up to 26 kJ/mol, or 39%, in a few tests in MP2).", "thermal_terms": "Ideal gases at 1 bar, of rigid rotors with unscaled harmonic vibrations, each in one conformer. The entropy of modes under about 100 cm⁻¹ is damped by Grimme's formula. All the methods share these terms.", "rates": "Transition-state theory from the free reactants over each saddle, with Eckart's tunnelling. That is in series with their meeting, as hard spheres 5 Å across, and with the products' parting, by detailed balance with such a meeting (or for a single product, with its falling apart at kT/h). They're forward rates, in the limit of high pressure, with any complex in a steady state. An error of 10 kJ/mol changes one eightfold at 300 °C. The shared entropies' error can be tenfold too, and isn't in the spread."}, "known_errors": ["Against measurements on small molecules, ωB97M-V missed three of our five marks. Its reaction enthalpies are off by 7 kJ/mol on average (8%) in 27 cases with no transition metal, which passed, and by 20 (24%) in 14 with one, which missed. Its 16 rates of abstraction are off threefold on average, which passed. Its 12 other rates are off twentyfold, and their changes between like cases by 106%, which missed. The worst are its only two of transition metals: Ti(NMe2)4 with NH3 is ten million times too slow, for no known reason, and Fe(CO)4 with H2, which changes spin, 20,000 times too fast. Its 20 activation energies are off by 7 kJ/mol (42%), which missed. In that order CCSD(T), which lacks that Ti case, is off by 6%, 16%, elevenfold, eightfold and 21%. Four more cases have no calculated rate. Nearly all the rates are of silanes and germanes, and none is of Mo, W, Ru, Rh or Ir, nor of an exchange between centres, a silylation, an addition to an oxo or a transfer of O.", "In 47 random cases with a rate, most of them small, a separate search from other random starts gave one over ten times higher in 1 (2%), by 300,000 times, and over ten times lower in 2.", "DFT refines only the potential's lowest saddle for a stage, unless that fails. "], "molecules": {"TiCpCl3": {"spin": "singlet", "reacting_bonds": ["Ti–C 2.32 Å, order 0.43; summed over that group's 5 donor atoms, 2.13"], "dipole_D": 4.82, "symmetry_number": 1}, "HI": {"spin": "singlet", "reacting_bonds": ["H–I 1.61 Å, order 0.99"], "dipole_D": 0.51, "symmetry_number": 1}, "TiCl3I": {"spin": "singlet", "reacting_bonds": ["Ti–I 2.50 Å, order 1.30"], "dipole_D": 0.55, "symmetry_number": 3}, "CpH": {"spin": "singlet", "reacting_bonds": ["H–C 1.11 Å, order 0.92"], "dipole_D": 0.49, "symmetry_number": 2}}, "reaction_enthalpy_at_298_K_kJ_mol": {"ωB97M-V": 49.1, "PW6B95-D3(BJ)": 46.1, "PBE0-D3(BJ)": 38.9, "r²SCAN-D4": 29.0, "CCSD(T)": 42.9, "range": "20.1 kJ/mol, 49% of their mean size", "signs": "agree"}, "of_which_zero_point_kJ_mol": 7.5, "reaction_entropy_at_298_K_J_mol_K": 20.0, "ωB97M-V_reaction_free_energy_at_1_bar_kJ_mol": {"100 °C": 41.7, "200 °C": 40.1, "300 °C": 38.7, "400 °C": 37.5}, "paths": [{"whole_spin": "singlet", "tries": 128, "path": "The lowest found. A lower one may exist.", "stages": [{"saddle_between": "the reactants' complex and the products' complex, by descents in DFT", "imaginary_mode_cm-1": "350i", "enthalpy_over_the_free_reactants_at_298_K_kJ_mol": {"ωB97M-V": 162.7, "PW6B95-D3(BJ)": 137.6, "PBE0-D3(BJ)": 131.9, "r²SCAN-D4": 127.9, "range": "34.8 kJ/mol, 25% of their mean size", "signs": "agree"}, "of_which_zero_point_kJ_mol": 3.0, "entropy_at_298_K_J_mol_K": -175.5, "parting": ["Ti–C 2.39 Å, order 0.30; summed over that group's 5 donor atoms, 1.64", "H–I 2.04 Å, order 0.36"], "forming": ["Ti–I 2.86 Å, order 0.76", "H–C 1.27 Å, order 0.51"], "charge_on_the_first_reactants_atoms_e": 0.06, "structure_Å": "Ti 0.00 0.00 0.00; C -2.06 0.98 0.86; H -2.78 1.37 0.14; C -0.91 1.72 1.40; H -0.99 2.78 1.64; C -0.23 0.78 2.30; H 0.68 1.01 2.85; C -0.87 -0.44 2.23; H -0.54 -1.36 2.71; C -2.00 -0.32 1.33; H -2.66 -1.13 1.04; Cl -0.09 -2.23 -0.18; Cl 2.14 -0.20 0.69; Cl -1.18 0.14 -1.92; I 1.13 2.38 -1.13; H -0.13 2.04 0.44"}]}], "rates": {"°C": [100, 200, 300, 400], "log10_rate_constant_cm3_per_molecule_and_s": {"ωB97M-V": [-38.3, -33.4, -30.1, -27.8], "PW6B95-D3(BJ)": [-34.8, -30.6, -27.8, -25.8], "PBE0-D3(BJ)": [-34.0, -30.0, -27.3, -25.4], "r²SCAN-D4": [-33.5, -29.5, -26.9, -25.1], "range": [4.8, 3.9, 3.2, 2.7]}, "ωB97M-V_log10_chance_per_collision": [-28.7, -23.8, -20.6, -18.3], "ωB97M-V_limited_at_300_°C_by": "a saddle", "ωB97M-V_tunnelling_factor_at_the_highest_saddle": [1.1, 1.1, 1.0, 1.0]}, "run_times": ["search over shapes, conformers and spins, with the learned potential OrbMol-v2, 4 runs (2 to 14 atoms): 7 to 53 s each on 4 vCPUs (AMD EPYC, Intel Xeon).", "ωB97X-D3(BJ) relaxations and vibrations, and single points in four functionals, in PySCF, 2 runs (5 to 14 atoms): 190 to 940 s each on 8 vCPUs (AMD EPYC).", "ωB97X-D3(BJ) relaxations and vibrations, and single points in four functionals, in PySCF, 2 runs (2 to 11 atoms): 11 to 154 s each on 4 vCPUs (AMD EPYC).", "search for a reaction's path, with the learned potential OrbMol-v2, 2 runs (16 atoms): 390 to 511 s each on 16 vCPUs (AMD EPYC).", "ωB97X-D3(BJ) saddle search and vibrations, and single points in four functionals, in PySCF (16 atoms): 3,467 s on 16 vCPUs (AMD EPYC).", "CCSD(T) in a triple-zeta basis, and MP2 in that and a quadruple-zeta one, in PySCF (14 atoms): 2,905 s on 32 vCPUs (AMD EPYC).", "CCSD(T) in a triple-zeta basis, and MP2 in that and a quadruple-zeta one, in PySCF (2 atoms): 5 s on 4 vCPUs (AMD EPYC).", "CCSD(T) in a triple-zeta basis, and MP2 in that and a quadruple-zeta one, in PySCF, 2 runs (5 to 11 atoms): 295 to 821 s each on 8 vCPUs (AMD EPYC)."]}